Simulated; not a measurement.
{"formula": "Tc2O2F3", "space_group": "C2/c", "property": "altermagnetism and spin splitting", "method": {"name": "r²SCAN", "program": "dft", "known_error": "Its classing of a given order agreed with a second analysis for all 137 antiferromagnets in our tests, so it is as sure as the calculated order and structure."}, "notes": ["The remaining notes are on the crystal's structure and ground state.", "r²SCAN can choose the wrong magnetic order, or give one to a crystal that really has none."], "caution": "Some of these results are doubtful; see the notes after them.", "structure": {"cell": {"a": 12.449, "b": 5.001, "c": 5.491, "beta": 108.63}, "sites": [["Tc", "8f", 0.1604, 0.2461, 0.3237], ["O", "8f", 0.1984, 0.069, 0.661], ["F", "4e", 0, 0.0983, 0.25], ["F", "8f", 0.104, 0.4287, 0.9763]], "relaxed_in": "r²SCAN", "starting_structure": "a guess, made by putting other elements into another crystal's structure, and relaxing or resizing it with learned potentials"}, "values": {"is_altermagnet": false, "largest_spin_moment_within_a_sphere_μB": 0.79, "best_other_order_less_best_altermagnet_meV_per_magnetic_atom": -0.3}, "ground_state": {"method": "r²SCAN", "program": "dft", "energy_above_hull_meV_per_atom": 0, "magnetic_order": "antiferromagnetic"}, "notes_on_the_results": {"notes": ["In the calculated order, spins are parallel out to 2.44 Å, and opposed in all of the Tc–Tc pairs at 3.61 Å and in all at 3.69 Å. The real crystal's pattern can be another.", "It isn't an altermagnet, since a translation takes one spin's atoms to the other's, which makes the two spins' bands the same at every k-point. Of the orders that were searched, the best altermagnet lies within 1 meV per Tc of it, which is too close to rank. That compares the best order of each sort on the structure and k-points of the search's rougher runs, and so leaves out what each gains by relaxing.", "The remaining notes are on the crystal's structure and ground state.", "Without a U, the gap in r²SCAN of a compound with moments on an open d shell can be several times too narrow."]}}